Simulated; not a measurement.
{"material": "P6₃/mcm Nb₅N₆(10-10) on P4₂/nmc ZrO₂(001)", "family": "metals on semiconductors and insulators", "design": {"substrate": "ZrO2 P4_2/nmc", "film": "Nb5N6", "fit": 1}, "method": "One abrupt interface between two stoichiometric slabs in vacuum, at 0 K, with the film strained to the substrate. Indices are on the axes of each space group's standard setting. Each crystal was relaxed beforehand in r²SCAN+rVV10 in VASP. The learned potential PET-MAD ranked its faces and endings, and with D3 chose the arrangement, and but for magnetic metals and some other magnets set the film's thinning and inner displacements and each slab's far face, which DFT holds as they are. r²SCAN+rVV10 in our DFT code (PAW, 480 eV, dipole correction) relaxed up to 6 Å on each side of the interface, and the same atoms of each slab alone, for up to three pairs of endings. The values are those of the pair with the highest work of separation less the cost of its two cuts, which is the potential's less what the bare slabs gain in DFT. Band edges are those of the unstrained bulk crystals in HSE06, plus any spin–orbit shift from r²SCAN in VASP, lined up by the atoms' potentials in each slab's middle, and followed to the interface along any field there.", "check_against_measurements": {"summary": "The barriers were compared with published measurements on 249 pairs, whatever face was measured and with a pair's two barriers related by its measured gap, and were 0.45 eV off for electrons and 0.53 for holes (root mean square), with the largest misses on wide gaps. Their differences between two substrates under one metal beat predicting none, though for electrons only narrowly without the gaps of over 5 eV, but those between two metals on one substrate didn't: they were 0.44 eV off against 0.38, though 70% of those measured at 0.2 eV or more had the right sign. The works were compared with those of 62 pairs, mostly from liquid drops on ceramics or glass and then raised by 28% (the median by which the solid metals' calculated surface energies exceed their liquids' measured surface tensions), and were 0.76 J/m² too high on average, most of all on nitrides, SiC and diamond, and their differences were worse than predicting none (1.04 against 0.54 J/m²). The dipole is unchecked. Where two metals' barriers were calculated to differ by 0.65 eV or more, the measured difference was typically a third of that, so a ranking of metals is the calculation's, and may not hold in real contacts. The 25 electron barriers that were calculated at 0.6 eV or less, with 1.5 eV or more for holes, were 0.5 eV too low on average. About a fifth of the library was added after this comparison: most of its magnets, ordered alloys and semimetals, every crystal of over 24 atoms, and those with Pr, Nd or a noble gas. Eleven electron barriers with those metals, seven of them Cr's, were then 0.77 eV off, or 0.43 without Cr on BN, which was 2.2 eV too low. Three more were stopped unfinished.", "properties": {"electron barrier": {"bar": "missed, with an error in a change of substrate of 0.63 eV, against a bar of 0.40 and 1.31 for predicting no change", "least_change_taken_as_resolved": "0.65 eV"}, "hole barrier": {"bar": "missed, with an error in a change of substrate of 0.80 eV, against a bar of 0.40 and 1.71 for predicting no change", "least_change_taken_as_resolved": "0.8 eV"}}, "failed": {"a barrier's change between two metals on one substrate": "an error of 0.44 eV, against a bar of 0.40 and 0.38 for predicting no change", "work of separation": "an error in a change of 1.04 J/m², against a bar of 0.45 and 0.54 for predicting no change"}}, "known_limit": "Against measurements of liquid metals on crystals with a gap, this method's works of separation did worse than predicting no change. They are those of ideal, clean faces, and can be many times the measured ones, above all on diamond, SiC and nitrides.", "warnings": ["Nothing tests how far the two crystals would react in time, or whether this interface could be grown. Other faces, endings or oxygen contents can give very different values."], "caution": "Some of these results are doubtful; see the notes after them.", "substrate": {"formula": "ZrO2", "space_group": "P4_2/nmc", "lattice_lengths_A": [3.596, 3.596, 5.201], "face": "(001)", "cells_in_the_ending": 1, "outer_planes_before_relaxing": "O, Zr at 1.0 Å, O at 2.1 Å, O at 2.6 Å", "on_the_relaxed_bare_face": "each element's outermost atom lies at a depth of 0.0 Å for O and 0.9 Å for Zr", "hse06_gap_eV": 5.69, "r2scan_rvv10_gap_without_spin_orbit_coupling_eV": 4.58, "spin_orbit_coupling_included": true, "bare_ionisation_energy_eV": 8.9, "bare_electron_affinity_eV": 3.2}, "film": {"formula": "Nb5N6", "space_group": "P6_3/mcm", "lattice_lengths_A": [5.2, 5.2, 10.387], "face": "(10-10)", "cells_in_the_ending": 1, "outer_planes_before_relaxing": "Nb₄N₄, Nb₄N₄ at 1.5 Å", "on_the_relaxed_bare_face": "each element's outermost atom lies at a depth of 0.0 Å for N and 0.1 Å for Nb", "note": "The lattice lengths are the unstrained crystal's, and the bare levels the strained film's.", "bare_work_function_eV": 3.61}, "fit": "1 cell of Nb₅N₆(10-10) on 4 of ZrO₂(001), with [1-210] along [110], in 51.7 Å² and 150 atoms; the film is strained by −2.1% and −2.2% in the plane and +1.7% along its normal", "values": {"electron_barrier_eV": 1.05, "hole_barrier_eV": 4.64, "work_of_separation_J_per_m2": 2.6, "shortest_distance_across_A": 2.07, "interface_dipole_eV": -0.65}, "standard_errors": {}, "definitions": {"electron_barrier_eV": "The substrate's conduction edge less the Fermi level.", "hole_barrier_eV": "The Fermi level less the substrate's valence edge.", "work_of_separation_J_per_m2": "The energy to part the interface into two relaxed slabs, with the film still strained.", "shortest_distance_across_A": "The shortest distance between an atom of the substrate and one of the film.", "interface_dipole_eV": "How far joining raises the film's levels against the substrate's, from where a common vacuum level puts them."}, "search": ["the learned potential PET-MAD, with D3's dispersion, relaxed 30 placings of 3 pairs of endings, and has a work of separation of 2.79 J/m² for this one", "ZrO₂ ends, before relaxing and in one cell of its face, in O, Zr at 1.0 Å, O at 2.1 Å, O at 2.6 Å", "Nb₅N₆ ends, before relaxing and in one cell of its face, in Nb₄N₄, Nb₄N₄ at 1.5 Å"], "other_endings": ["in the same DFT with Nb₅N₆ ending in Nb₂N₄, Nb₄N₄ at 1.5 Å, Nb₄N₄ at 3.0 Å, which ranks 0.20 J/m² behind: electron barrier 1.51 eV, hole barrier 4.18 eV, dipole −0.94 eV and work of separation 2.41 J/m², with a bare work function of 3.77 eV for Nb₅N₆ and Nb–O nearest across (its joined cell's furthest atom, of O, moved 1.73 Å; less sure, for a rearranged joined cell)", "in the same DFT with Nb₅N₆ ending in NbN₂, Nb₄N₄ at 1.5 Å, Nb₄N₄ at 3.0 Å (the cut goes through a plane of Nb₂N₄, and leaves it partly filled, with NbN₂), which ranks 0.42 J/m² behind: electron barrier 1.30 eV, hole barrier 4.39 eV, dipole −0.37 eV and work of separation 2.08 J/m², with a bare work function of 4.14 eV for Nb₅N₆ and Nb–O nearest across (its joined cell's furthest atom, of O, moved 1.72 Å; less sure, for a rearranged joined cell)"], "bonding": "shortest distance across 2.07 Å (Nb–O, the film's atom first); contacts within 1.17 times their covalent radii and 0.7 Å of both atoms' shortest: Nb–O 13.5 per nm² at 2.07–2.22 Å, N–Zr 7.7 per nm² at 2.27–2.79 Å", "structure": {"cell_A": [[3.596, 3.596, 0.0], [-7.192, 7.192, 0.0], [0.0, 0.0, 44.8]], "symbols": "O Zr O O Zr O O Zr O O Zr O O Zr O O Zr O O Zr O O Zr O O Zr O O Zr O O Zr O O Zr O O Zr O O Zr O O Zr O O Zr O O Zr O O Zr O O Zr O O Zr O O Zr O O Zr O O Zr O O Zr O O Zr O O Zr O O Zr O O Zr O Nb Nb N N N N Nb Nb Nb Nb N N N N N N N N Nb Nb Nb Nb Nb Nb N N N N Nb Nb Nb Nb N N N N N N N N Nb Nb Nb Nb Nb Nb N N N N Nb Nb Nb Nb N N N N N N N N Nb Nb Nb Nb", "substrate_atoms": 84, "positions_from_the_learned_potential_A": [[-1.82, 3.6, 6.81], [-1.81, 5.4, 7.76], [-3.61, 5.4, 8.7], [-1.81, 3.6, 9.43], [-0.02, 7.19, 10.4], [-3.6, 5.4, 11.4], [-1.8, 3.6, 12.01], [-1.8, 5.39, 13.02], [-3.6, 5.39, 14.06], [-1.8, 3.6, 14.58], [-3.6, 3.6, 15.62], [-3.6, 5.39, 16.66], [-1.8, 3.6, 17.18], [-1.8, 5.39, 18.22], [-3.59, 5.33, 19.24], [-1.69, 3.69, 19.86], [-3.57, 3.65, 20.69], [-4.24, 5.27, 21.66], [-1.4, 3.96, 22.7], [-2.02, 5.44, 24.17], [-3.77, 4.41, 23.9], [-1.82, 7.2, 6.81], [-1.81, 9.0, 7.76], [-3.61, 9.0, 8.7], [-1.81, 7.2, 9.43], [-3.61, 7.19, 10.4], [-3.6, 8.99, 11.4], [-1.8, 7.19, 12.01], [-5.39, 5.39, 13.02], [-3.6, 8.99, 14.06], [-1.8, 7.19, 14.58], [-3.6, 7.19, 15.62], [-3.6, 8.99, 16.66], [-1.8, 7.19, 17.18], [-5.39, 5.39, 18.22], [-3.57, 9.04, 19.3], [-1.84, 7.08, 19.83], [-3.62, 7.07, 20.84], [-3.74, 8.86, 21.89], [-2.33, 6.86, 22.65], [-1.94, 8.76, 23.32], [-4.63, 8.02, 24.58], [-5.41, 7.2, 6.81], [1.78, 1.8, 7.76], [-0.02, 1.81, 8.7], [-5.41, 7.2, 9.43], [3.58, 3.6, 10.4], [-0.01, 1.8, 11.4], [-5.4, 7.19, 12.01], [1.8, 1.8, 13.02], [0.0, 1.8, 14.06], [-5.39, 7.19, 14.58], [0.0, 0.0, 15.62], [0.0, 1.8, 16.66], [-5.39, 7.19, 17.18], [1.8, 1.8, 18.22], [-0.06, 1.52, 19.21], [-5.35, 7.2, 19.79], [3.58, 3.61, 20.75], [-0.0, 1.97, 21.82], [-5.8, 7.09, 22.41], [1.72, 1.81, 23.04], [0.35, 2.47, 24.46], [1.78, 3.6, 6.81], [1.78, 5.4, 7.76], [-0.02, 5.4, 8.7], [1.78, 3.6, 9.43], [-0.02, 3.6, 10.4], [-0.01, 5.4, 11.4], [1.8, 3.6, 12.01], [-1.8, 1.8, 13.02], [0.0, 5.39, 14.06], [1.8, 3.6, 14.58], [0.0, 3.6, 15.62], [0.0, 5.39, 16.66], [1.8, 3.6, 17.18], [-1.8, 1.8, 18.22], [0.04, 5.47, 19.32], [1.67, 3.45, 19.89], [0.02, 3.92, 21.01], [0.46, 5.71, 21.9], [1.99, 3.79, 22.54], [-1.63, 2.09, 23.45], [0.15, 5.53, 24.53], [0.88, 1.0, 37.97], [-0.11, 7.2, 37.97], [-1.76, 3.73, 37.99], [2.53, 4.48, 37.99], [-2.83, 9.85, 37.99], [-3.58, 5.55, 37.99], [2.77, 2.89, 36.58], [-2.0, 5.31, 36.58], [-5.01, 5.9, 36.7], [-1.42, 2.31, 36.7], [0.11, 5.6, 36.56], [-4.71, 7.97, 36.56], [-1.71, 7.42, 36.56], [0.66, 2.61, 36.56], [2.44, 4.4, 35.07], [-3.51, 5.64, 35.07], [-2.91, 9.75, 35.07], [-1.67, 3.8, 35.07], [-3.21, 7.7, 34.99], [0.38, 4.1, 34.99], [-0.19, 7.12, 34.99], [0.97, 1.09, 34.99], [2.81, 2.93, 33.5], [-2.04, 5.28, 33.5], [0.11, 5.56, 33.51], [0.67, 2.64, 33.51], [-4.67, 7.98, 33.51], [-1.75, 7.42, 33.51], [0.98, 1.1, 32.03], [-0.21, 7.1, 32.03], [-3.21, 7.7, 32.0], [0.39, 4.1, 32.0], [-1.68, 3.78, 31.96], [-2.88, 9.77, 31.96], [-3.54, 5.63, 31.96], [2.46, 4.43, 31.96], [0.66, 2.64, 30.5], [-1.73, 7.43, 30.5], [-4.69, 7.97, 30.5], [0.12, 5.58, 30.5], [-5.0, 5.9, 30.46], [-1.41, 2.3, 30.44], [-2.0, 5.31, 30.43], [2.77, 2.9, 30.43], [1.0, 1.15, 28.97], [-0.24, 7.06, 28.96], [-1.69, 3.76, 28.96], [2.46, 4.45, 28.93], [-2.87, 9.8, 28.97], [-3.54, 5.61, 28.96], [2.78, 2.89, 27.44], [-1.97, 5.3, 27.45], [-5.03, 5.93, 27.46], [-1.44, 2.32, 27.4], [0.11, 5.58, 27.36], [-4.71, 7.99, 27.44], [-1.7, 7.43, 27.46], [0.66, 2.6, 27.43], [2.41, 4.4, 25.85], [-3.49, 5.7, 26.02], [-2.82, 9.74, 25.8], [-1.65, 3.78, 25.8], [-3.18, 7.75, 26.06], [0.4, 4.04, 26.0], [-0.2, 7.23, 25.89], [0.89, 0.98, 25.93]], "relaxed_positions_A": [[-1.82, 3.6, 6.81], [-1.81, 5.4, 7.76], [-3.61, 5.4, 8.7], [-1.81, 3.6, 9.43], [-0.02, 7.19, 10.4], [-3.6, 5.4, 11.4], [-1.8, 3.6, 12.01], [-1.8, 5.39, 13.02], [-3.6, 5.39, 14.06], [-1.8, 3.6, 14.58], [-3.6, 3.6, 15.62], [-3.6, 5.39, 16.66], [-1.8, 3.6, 17.18], [-1.8, 5.39, 18.22], [-3.59, 5.3, 19.22], [-1.69, 3.68, 19.83], [-3.57, 3.62, 20.68], [-4.24, 5.23, 21.65], [-1.42, 3.93, 22.68], [-2.0, 5.42, 24.24], [-3.8, 4.45, 23.92], [-1.82, 7.2, 6.81], [-1.81, 9.0, 7.76], [-3.61, 9.0, 8.7], [-1.81, 7.2, 9.43], [-3.61, 7.19, 10.4], [-3.6, 8.99, 11.4], [-1.8, 7.19, 12.01], [-5.39, 5.39, 13.02], [-3.6, 8.99, 14.06], [-1.8, 7.19, 14.58], [-3.6, 7.19, 15.62], [-3.6, 8.99, 16.66], [-1.8, 7.19, 17.18], [-5.39, 5.39, 18.22], [-3.57, 9.09, 19.24], [-1.87, 7.08, 19.82], [-3.64, 7.01, 20.89], [-3.74, 8.87, 21.83], [-2.36, 6.85, 22.66], [-1.97, 8.74, 23.35], [-4.51, 8.04, 24.53], [-5.41, 7.2, 6.81], [1.78, 1.8, 7.76], [-0.02, 1.81, 8.7], [-5.41, 7.2, 9.43], [3.58, 3.6, 10.4], [-0.01, 1.8, 11.4], [-5.4, 7.19, 12.01], [1.8, 1.8, 13.02], [0.0, 1.8, 14.06], [-5.39, 7.19, 14.58], [0.0, 0.0, 15.62], [0.0, 1.8, 16.66], [-5.39, 7.19, 17.18], [1.8, 1.8, 18.22], [-0.05, 1.55, 19.19], [-5.34, 7.21, 19.76], [3.59, 3.6, 20.74], [0.02, 1.95, 21.78], [-5.74, 7.08, 22.36], [1.73, 1.78, 23.03], [0.38, 2.5, 24.42], [1.78, 3.6, 6.81], [1.78, 5.4, 7.76], [-0.02, 5.4, 8.7], [1.78, 3.6, 9.43], [-0.02, 3.6, 10.4], [-0.01, 5.4, 11.4], [1.8, 3.6, 12.01], [-1.8, 1.8, 13.02], [0.0, 5.39, 14.06], [1.8, 3.6, 14.58], [0.0, 3.6, 15.62], [0.0, 5.39, 16.66], [1.8, 3.6, 17.18], [-1.8, 1.8, 18.22], [0.03, 5.48, 19.28], [1.67, 3.49, 19.85], [0.02, 3.89, 21.01], [0.45, 5.68, 21.88], [1.99, 3.77, 22.51], [-1.62, 2.06, 23.44], [0.2, 5.54, 24.52], [0.91, 1.0, 37.99], [-0.08, 7.2, 37.99], [-1.73, 3.72, 38.01], [2.56, 4.47, 38.01], [-2.8, 9.84, 38.01], [-3.55, 5.55, 38.01], [2.8, 2.89, 36.6], [-1.97, 5.31, 36.6], [-4.98, 5.9, 36.73], [-1.39, 2.3, 36.73], [0.14, 5.59, 36.58], [-4.68, 7.97, 36.58], [-1.69, 7.42, 36.58], [0.69, 2.6, 36.58], [2.47, 4.39, 35.09], [-3.48, 5.64, 35.09], [-2.88, 9.75, 35.09], [-1.64, 3.8, 35.09], [-3.18, 7.69, 35.01], [0.41, 4.1, 35.01], [-0.16, 7.11, 35.01], [0.99, 1.08, 35.01], [2.84, 2.93, 33.52], [-2.01, 5.27, 33.52], [0.14, 5.56, 33.53], [0.69, 2.64, 33.53], [-4.64, 7.97, 33.53], [-1.72, 7.42, 33.54], [1.01, 1.1, 32.05], [-0.18, 7.1, 32.05], [-3.18, 7.69, 32.02], [0.42, 4.1, 32.02], [-1.65, 3.78, 31.98], [-2.85, 9.76, 31.98], [-3.51, 5.62, 31.98], [2.49, 4.42, 31.98], [0.68, 2.63, 30.51], [-1.71, 7.43, 30.51], [-4.66, 7.96, 30.51], [0.15, 5.57, 30.51], [-4.98, 5.9, 30.44], [-1.39, 2.29, 30.42], [-1.97, 5.31, 30.45], [2.8, 2.89, 30.45], [1.03, 1.15, 28.98], [-0.21, 7.06, 28.97], [-1.66, 3.76, 28.96], [2.49, 4.46, 28.94], [-2.84, 9.8, 28.97], [-3.51, 5.61, 28.97], [2.81, 2.89, 27.44], [-1.94, 5.3, 27.46], [-4.97, 5.93, 27.44], [-1.4, 2.35, 27.39], [0.15, 5.57, 27.35], [-4.68, 7.99, 27.47], [-1.65, 7.43, 27.47], [0.7, 2.6, 27.46], [2.45, 4.42, 25.89], [-3.46, 5.71, 26.02], [-2.76, 9.73, 25.75], [-1.62, 3.79, 25.77], [-3.15, 7.79, 26.08], [0.45, 3.97, 25.97], [-0.16, 7.19, 25.89], [0.96, 1.01, 25.92]], "largest_force_eV_per_A": 0.051}, "notes_on_the_results": {"warnings": ["The joined cell has rearranged, moving an atom of O in ZrO₂ by 1.3 Å, and another search could end elsewhere.", "The crystals have begun to react or mix, and the values include that. These atoms have lost at least half of their shortest bonds to their own crystal, and are bonded to the other: 1 O of ZrO₂ (from Zr to Nb)."]}, "run_times": ["structure search with the learned potential PET-MAD and D3 (150 atoms): 468 s on 16 vCPUs (AMD EPYC).", "r²SCAN+rVV10 potentials and edges of a bulk crystal in our DFT code (6 atoms): 4 s on 16 vCPUs (AMD EPYC).", "HSE06 band edges of a bulk crystal in our DFT code (6 atoms): 6 s on 16 vCPUs (AMD EPYC).", "r²SCAN+rVV10 relaxation of a slab in our DFT code, 7 runs (66 to 150 atoms): 72 to 811 s each on 16 vCPUs (AMD EPYC, Intel Xeon).", "r²SCAN+rVV10 single point of a slab in our DFT code, 7 runs (66 to 150 atoms): 53 to 265 s each on 16 vCPUs (AMD EPYC, Intel Xeon)."]}